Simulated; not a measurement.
{"material": "Pnma PtSi(101) on P6₃mc MgTe(11-20)", "family": "metals on semiconductors and insulators", "design": {"substrate": "MgTe", "film": "PtSi", "fit": 1}, "method": "One abrupt interface between two stoichiometric slabs in vacuum, at 0 K, with the film strained to the substrate. Indices are on the axes of each space group's standard setting. Each crystal was relaxed beforehand in r²SCAN+rVV10 in VASP. The learned potential PET-MAD ranked its faces and endings, and with D3 chose the arrangement, and but for magnetic metals and some other magnets set the film's thinning and inner displacements and each slab's far face, which DFT holds as they are. r²SCAN+rVV10 in our DFT code (PAW, 480 eV, dipole correction) relaxed up to 6 Å on each side of the interface, and the same atoms of each slab alone, for up to three pairs of endings. The values are those of the pair with the highest work of separation less the cost of its two cuts, which is the potential's less what the bare slabs gain in DFT. Band edges are those of the unstrained bulk crystals in HSE06, plus any spin–orbit shift from r²SCAN in VASP, lined up by the atoms' potentials in each slab's middle, and followed to the interface along any field there.", "check_against_measurements": {"summary": "The barriers were compared with published measurements on 249 pairs, whatever face was measured and with a pair's two barriers related by its measured gap, and were 0.45 eV off for electrons and 0.53 for holes (root mean square), with the largest misses on wide gaps. Their differences between two substrates under one metal beat predicting none, though for electrons only narrowly without the gaps of over 5 eV, but those between two metals on one substrate didn't: they were 0.44 eV off against 0.38, though 70% of those measured at 0.2 eV or more had the right sign. The works were compared with those of 62 pairs, mostly from liquid drops on ceramics or glass and then raised by 28% (the median by which the solid metals' calculated surface energies exceed their liquids' measured surface tensions), and were 0.76 J/m² too high on average, most of all on nitrides, SiC and diamond, and their differences were worse than predicting none (1.04 against 0.54 J/m²). The dipole is unchecked. Where two metals' barriers were calculated to differ by 0.65 eV or more, the measured difference was typically a third of that, so a ranking of metals is the calculation's, and may not hold in real contacts. The 25 electron barriers that were calculated at 0.6 eV or less, with 1.5 eV or more for holes, were 0.5 eV too low on average. About a fifth of the library was added after this comparison: most of its magnets, ordered alloys and semimetals, every crystal of over 24 atoms, and those with Pr, Nd or a noble gas. Eleven electron barriers with those metals, seven of them Cr's, were then 0.77 eV off, or 0.43 without Cr on BN, which was 2.2 eV too low. Three more were stopped unfinished.", "properties": {"electron barrier": {"bar": "missed, with an error in a change of substrate of 0.63 eV, against a bar of 0.40 and 1.31 for predicting no change", "least_change_taken_as_resolved": "0.65 eV"}, "hole barrier": {"bar": "missed, with an error in a change of substrate of 0.80 eV, against a bar of 0.40 and 1.71 for predicting no change", "least_change_taken_as_resolved": "0.8 eV"}}, "failed": {"a barrier's change between two metals on one substrate": "an error of 0.44 eV, against a bar of 0.40 and 0.38 for predicting no change", "work of separation": "an error in a change of 1.04 J/m², against a bar of 0.45 and 0.54 for predicting no change"}}, "known_limit": "Against measurements of liquid metals on crystals with a gap, this method's works of separation did worse than predicting no change. They are those of ideal, clean faces, and can be many times the measured ones, above all on diamond, SiC and nitrides.", "warnings": ["Nothing tests how far the two crystals would react in time, or whether this interface could be grown. Other faces, endings or oxygen contents can give very different values."], "substrate": {"formula": "MgTe", "space_group": "P6_3mc", "lattice_lengths_A": [4.554, 4.554, 7.436], "face": "(11-20)", "cells_in_the_ending": 1, "outer_planes_before_relaxing": "Mg₂Te₂, Mg₂Te₂ at 2.3 Å", "on_the_relaxed_bare_face": "each element's outermost atom lies at a depth of 0.0 Å for Te and 0.7 Å for Mg", "hse06_gap_eV": 3.11, "r2scan_rvv10_gap_without_spin_orbit_coupling_eV": 3.15, "spin_orbit_coupling_included": true, "bare_ionisation_energy_eV": 6.21, "bare_electron_affinity_eV": 3.1}, "film": {"formula": "PtSi", "space_group": "Pnma", "lattice_lengths_A": [5.611, 3.606, 5.932], "face": "(101)", "cells_in_the_ending": 1, "outer_planes_before_relaxing": "Pt₂Si, Si at 0.9 Å, Si at 1.7 Å, Pt₂Si at 2.5 Å", "on_the_relaxed_bare_face": "each element's outermost atom lies at a depth of 0.0 Å for Si and 0.2 Å for Pt", "note": "The lattice lengths are the unstrained crystal's, and the bare levels the strained film's.", "bare_work_function_eV": 5.08}, "fit": "2 cells of PtSi(101) on 1 of MgTe(11-20), with [010] along [0001], in 58.7 Å² and 80 atoms; the film is strained by +3.1% and −3.4% in the plane and −0.3% along its normal", "values": {"electron_barrier_eV": 1.73, "hole_barrier_eV": 1.38, "work_of_separation_J_per_m2": 1.34, "shortest_distance_across_A": 2.61, "interface_dipole_eV": 0.24}, "standard_errors": {}, "definitions": {"electron_barrier_eV": "The substrate's conduction edge less the Fermi level.", "hole_barrier_eV": "The Fermi level less the substrate's valence edge.", "work_of_separation_J_per_m2": "The energy to part the interface into two relaxed slabs, with the film still strained.", "shortest_distance_across_A": "The shortest distance between an atom of the substrate and one of the film.", "interface_dipole_eV": "How far joining raises the film's levels against the substrate's, from where a common vacuum level puts them."}, "search": ["the learned potential PET-MAD, with D3's dispersion, relaxed 32 placings, and has a work of separation of 1.25 J/m² for this one", "MgTe ends, before relaxing and in one cell of its face, in Mg₂Te₂, Mg₂Te₂ at 2.3 Å", "PtSi ends, before relaxing and in one cell of its face, in Pt₂Si, Si at 0.9 Å, Si at 1.7 Å, Pt₂Si at 2.5 Å"], "other_endings": [], "bonding": "shortest distance across 2.61 Å (Pt–Mg, the film's atom first); contacts within 1.17 times their covalent radii and 0.7 Å of both atoms' shortest: Pt–Mg 5.1 per nm² at 2.61–2.72 Å, Pt–Te 5.1 per nm² at 2.70–2.73 Å", "structure": {"cell_A": [[7.436, 0.0, 0.0], [0.0, 7.888, 0.0], [0.0, 0.0, 43.2]], "symbols": "Mg Mg Te Te Mg Mg Te Te Mg Mg Te Te Mg Mg Te Te Mg Mg Te Te Mg Mg Te Te Mg Mg Te Te Mg Mg Te Te Pt Pt Si Si Si Si Pt Pt Pt Pt Si Si Si Si Pt Pt Pt Pt Si Si Si Si Pt Pt Pt Pt Si Si Si Si Pt Pt Pt Pt Si Si Si Si Pt Pt Pt Pt Si Si Si Si Pt Pt", "substrate_atoms": 32, "positions_from_the_learned_potential_A": [[7.11, 0.87, 7.9], [3.4, 7.03, 7.9], [4.57, 1.47, 7.18], [0.86, 6.43, 7.18], [0.06, 5.28, 9.56], [3.77, 2.61, 9.57], [4.67, 5.27, 9.63], [0.95, 2.62, 9.64], [0.02, 1.31, 11.91], [3.74, 6.57, 11.91], [4.66, 1.31, 11.91], [0.95, 6.57, 11.91], [0.02, 5.26, 14.19], [3.74, 2.63, 14.19], [4.66, 5.26, 14.19], [0.95, 2.63, 14.19], [0.02, 1.31, 16.47], [3.74, 6.57, 16.47], [4.66, 1.31, 16.47], [0.95, 6.57, 16.47], [0.01, 5.2, 18.69], [3.73, 2.62, 18.76], [4.67, 5.23, 18.7], [0.94, 2.58, 18.79], [0.0, 1.19, 21.04], [3.73, 6.62, 20.91], [4.66, 1.33, 21.05], [0.98, 6.52, 20.91], [0.07, 5.3, 23.22], [4.36, 2.47, 23.59], [4.69, 5.18, 23.01], [0.67, 2.52, 23.46], [6.25, 1.19, 35.88], [4.4, 5.17, 35.85], [4.4, 7.57, 36.02], [4.4, 2.85, 35.25], [6.26, 4.97, 34.44], [6.27, 0.3, 33.73], [6.26, 2.7, 33.47], [4.41, 6.69, 33.46], [6.26, 5.05, 31.95], [4.4, 1.12, 31.91], [4.41, 3.49, 31.8], [4.41, 6.7, 31.07], [6.26, 0.85, 30.35], [6.25, 4.06, 29.62], [6.26, 6.44, 29.49], [4.4, 2.51, 29.45], [6.26, 0.86, 27.93], [4.41, 4.78, 27.88], [4.39, 7.2, 27.65], [4.4, 2.5, 26.9], [6.31, 4.57, 26.18], [6.27, 7.71, 25.52], [6.31, 2.21, 25.48], [4.36, 6.22, 25.48], [2.53, 1.19, 35.88], [0.68, 5.17, 35.85], [0.68, 7.57, 36.02], [0.69, 2.85, 35.25], [2.54, 4.97, 34.44], [2.55, 0.3, 33.73], [2.54, 2.7, 33.47], [0.69, 6.69, 33.46], [2.55, 5.05, 31.95], [0.68, 1.12, 31.91], [0.69, 3.49, 31.8], [0.69, 6.7, 31.07], [2.55, 0.85, 30.35], [2.56, 4.06, 29.62], [2.56, 6.44, 29.48], [0.68, 2.49, 29.5], [2.54, 0.89, 27.94], [0.7, 4.79, 28.0], [0.69, 7.22, 27.77], [0.68, 2.51, 27.09], [2.5, 4.57, 26.15], [2.52, 7.72, 25.5], [2.48, 2.21, 25.47], [0.69, 6.2, 25.61]], "relaxed_positions_A": [[7.11, 0.87, 7.9], [3.4, 7.03, 7.9], [4.57, 1.47, 7.18], [0.86, 6.43, 7.18], [0.06, 5.28, 9.56], [3.77, 2.61, 9.57], [4.67, 5.27, 9.63], [0.95, 2.62, 9.64], [0.02, 1.31, 11.91], [3.74, 6.57, 11.91], [4.66, 1.31, 11.91], [0.95, 6.57, 11.91], [0.02, 5.26, 14.19], [3.74, 2.63, 14.19], [4.66, 5.26, 14.19], [0.95, 2.63, 14.19], [0.02, 1.31, 16.47], [3.74, 6.57, 16.47], [4.66, 1.31, 16.47], [0.95, 6.57, 16.47], [0.01, 5.19, 18.69], [3.74, 2.6, 18.78], [4.67, 5.22, 18.69], [0.94, 2.56, 18.81], [-0.01, 1.14, 21.04], [3.72, 6.59, 20.91], [4.64, 1.3, 21.08], [0.97, 6.48, 20.94], [0.03, 5.26, 23.25], [4.38, 2.42, 23.65], [4.65, 5.12, 23.01], [0.67, 2.47, 23.51], [6.26, 1.27, 35.89], [4.4, 5.25, 35.86], [4.4, 7.65, 36.03], [4.41, 2.92, 35.26], [6.26, 5.04, 34.45], [6.27, 0.37, 33.74], [6.27, 2.78, 33.47], [4.41, 6.77, 33.47], [6.27, 5.13, 31.96], [4.4, 1.19, 31.92], [4.41, 3.57, 31.81], [4.41, 6.78, 31.07], [6.27, 0.93, 30.36], [6.26, 4.12, 29.61], [6.26, 6.49, 29.52], [4.41, 2.55, 29.46], [6.25, 0.87, 27.95], [4.42, 4.8, 27.88], [4.4, 7.21, 27.64], [4.4, 2.54, 26.9], [6.34, 4.56, 26.15], [6.26, 7.7, 25.48], [6.34, 2.18, 25.53], [4.37, 6.23, 25.48], [2.54, 1.27, 35.89], [0.68, 5.25, 35.86], [0.68, 7.65, 36.03], [0.69, 2.92, 35.26], [2.55, 5.04, 34.45], [2.55, 0.37, 33.74], [2.55, 2.78, 33.47], [0.7, 6.77, 33.47], [2.55, 5.13, 31.96], [0.69, 1.19, 31.92], [0.69, 3.57, 31.81], [0.69, 6.78, 31.07], [2.55, 0.93, 30.36], [2.57, 4.12, 29.61], [2.56, 6.49, 29.51], [0.69, 2.54, 29.5], [2.57, 0.88, 27.95], [0.7, 4.86, 28.01], [0.7, 7.25, 27.73], [0.69, 2.58, 27.1], [2.49, 4.57, 26.1], [2.52, 7.71, 25.46], [2.46, 2.19, 25.51], [0.69, 6.21, 25.59]], "largest_force_eV_per_A": 0.042}, "run_times": ["structure search with the learned potential PET-MAD and D3 (80 atoms): 287 s on 16 vCPUs (AMD EPYC).", "r²SCAN+rVV10 potentials and edges of a bulk crystal in our DFT code (4 atoms): 13 s on 16 vCPUs (AMD EPYC).", "HSE06 band edges of a bulk crystal in our DFT code (4 atoms): 11 s on 16 vCPUs (AMD EPYC).", "r²SCAN+rVV10 relaxation of a slab in our DFT code, 3 runs (32 to 80 atoms): 40 to 125 s each on 16 vCPUs (Intel Xeon).", "r²SCAN+rVV10 single point of a slab in our DFT code, 3 runs (32 to 80 atoms): 32 to 202 s each on 16 vCPUs (AMD EPYC, Intel Xeon)."]}